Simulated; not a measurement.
{"material": "Cmcm Sr₂Ta₂O₇(010) on Fddd Ag₂SeO₄(011)", "family": "junctions of semiconductors and insulators", "design": {"substrate": "Ag2SeO4", "film": "Sr2Ta2O7", "fit": 1}, "method": "One abrupt interface between two stoichiometric slabs in vacuum, at 0 K, with the film strained to the substrate. Indices are on the axes of each space group's standard setting. Each crystal was relaxed beforehand in r²SCAN+rVV10 in VASP. The learned potential PET-MAD ranked its faces and endings, and with D3 chose the arrangement, and but for magnetic metals and some other magnets set the film's thinning and inner displacements and each slab's far face, which DFT holds as they are. r²SCAN+rVV10 in our DFT code (PAW, 480 eV, dipole correction) relaxed up to 6 Å on each side of the interface, and the same atoms of each slab alone, for up to three pairs of endings. The values are those of the pair with the highest work of separation less the cost of its two cuts, which is the potential's less what the bare slabs gain in DFT. Band edges are those of the unstrained bulk crystals in HSE06, plus any spin–orbit shift from r²SCAN in VASP, lined up by the atoms' potentials in each slab's middle, and followed to the interface along any field there.", "check_against_measurements": {"summary": "The valence offsets were compared with published measurements on 103 pairs, whatever face was measured, and the conduction offsets on 40, many of them derived from measured gaps. They were 0.91 and 0.93 eV off (root mean square). Half of the valence offsets were within 0.38 eV, but 19 missed by over 1 eV, and the worst by 3.9 eV. Sorted afterwards, those with a face that is said to be made neutral by a partly filled plane, or with a warning of a field, did no better than predicting no change, and those with a gap of over 6 eV were about 1.2 eV off. The work and the dipole are unchecked. About a fifth of the library was added after this comparison: most of its magnets, ordered alloys and semimetals, every crystal of over 24 atoms, and those with Pr, Nd or a noble gas.", "properties": {"valence offset": {"bar": "missed, with a mean error in a change of 0.92 eV, against a bar of 0.35 and 1.76 for predicting no change", "least_change_taken_as_resolved": "0.95 eV"}, "conduction offset": {"bar": "missed, with a mean error in a change of 0.70 eV, against a bar of 0.35 and 1.42 for predicting no change", "least_change_taken_as_resolved": "0.95 eV"}}}, "known_limit": "Our DFT code often warns that a k-mesh, which is shifted off Γ, lacks the crystal's symmetry. For 107 bulk crystals with that warning, the HSE06 gaps were within 0.1 eV of VASP's. Its effect on the slabs is untested.", "warnings": ["Nothing tests how far the two crystals would react in time, or whether this interface could be grown. Other faces, endings or oxygen contents can give very different values."], "substrate": {"formula": "Ag2SeO4", "space_group": "Fddd", "lattice_lengths_A": [5.957, 10.39, 12.924], "face": "(011)", "cells_in_the_ending": 1, "outer_planes_before_relaxing": "Ag₂O₂, Se₂O₂ at 1.4 Å, O₂ at 1.7 Å, Ag₂O₂ at 2.9 Å", "on_the_relaxed_bare_face": "each element's outermost atom lies at a depth of 0.0 Å for O, 0.5 Å for Ag and 1.3 Å for Se", "hse06_gap_eV": 2.03, "r2scan_rvv10_gap_without_spin_orbit_coupling_eV": 0.72, "spin_orbit_coupling_included": true, "bare_ionisation_energy_eV": 7.1, "bare_electron_affinity_eV": 5.06}, "film": {"formula": "Sr2Ta2O7", "space_group": "Cmcm", "lattice_lengths_A": [3.955, 27.185, 5.689], "face": "(010)", "cells_in_the_ending": 1, "outer_planes_before_relaxing": "SrO₂, TaO at 1.6 Å", "on_the_relaxed_bare_face": "each element's outermost atom lies at a depth of 0.0 Å for O, 0.5 Å for Sr and 1.2 Å for Ta", "note": "The lattice lengths are the unstrained crystal's, and the bare levels the strained film's.", "hse06_gap_eV": 4.36, "r2scan_rvv10_gap_without_spin_orbit_coupling_eV": 3.43, "spin_orbit_coupling_included": true, "bare_ionisation_energy_eV": 7.6, "bare_electron_affinity_eV": 3.24}, "fit": "2 cells of Sr₂Ta₂O₇(010) on 1 of Ag₂SeO₄(011), with [001] along [100], in 49.4 Å² and 172 atoms; the film is strained by +4.8% and +4.7% in the plane and −2.9% along its normal", "values": {"valence_offset_eV": -1.12, "conduction_offset_eV": 1.21, "work_of_separation_J_per_m2": 0.81, "shortest_distance_across_A": 2.26, "interface_dipole_eV": -0.61, "alignment": "straddling (type I), with the lower conduction edge in Ag₂SeO₄ and the higher valence edge in Ag₂SeO₄"}, "standard_errors": {}, "definitions": {"valence_offset_eV": "The film's valence edge less the substrate's.", "conduction_offset_eV": "The film's conduction edge less the substrate's.", "work_of_separation_J_per_m2": "The energy to part the interface into two relaxed slabs, with the film still strained.", "shortest_distance_across_A": "The shortest distance between an atom of the substrate and one of the film.", "interface_dipole_eV": "How far joining raises the film's levels against the substrate's, from where a common vacuum level puts them."}, "search": ["the learned potential PET-MAD, with D3's dispersion, relaxed 32 placings, and has a work of separation of 0.82 J/m² for this one", "Ag₂SeO₄ ends, before relaxing and in one cell of its face, in Ag₂O₂, Se₂O₂ at 1.4 Å, O₂ at 1.7 Å, Ag₂O₂ at 2.9 Å", "Sr₂Ta₂O₇ ends, before relaxing and in one cell of its face, in SrO₂, TaO at 1.6 Å"], "other_endings": [], "bonding": "shortest distance across 2.26 Å (O–Ag, the film's atom first); contacts within 1.17 times their covalent radii and 0.7 Å of both atoms' shortest: O–Ag 4.0 per nm² at 2.26–2.36 Å, Sr–O 4.0 per nm² at 2.45–2.46 Å", "structure": {"cell_A": [[5.957, 0.0, 0.0], [0.0, 8.291, 0.0], [0.0, 0.0, 64.0]], "symbols": "Ag Ag O O O O Se Se O O O O Ag Ag Ag Ag O O O O Se Se O O O O Ag Ag Ag Ag O O O O Se Se O O O O Ag Ag Ag Ag O O O O Se Se O O O O Ag Ag Ag Ag O O O O Se Se O O O O Ag Ag Ag Ag O O O O Se Se O O O O Ag Ag Sr O O Ta O O O Ta Sr O O O O Sr Ta O O O Ta O O Sr Sr O O Ta O O O Ta Sr O O O O Sr Ta O O O Ta O O Sr Sr O O Ta O O O Ta Sr O O O O Sr Ta O O O Ta O O Sr Sr O O Ta O O O Ta Sr O O O O Sr Ta O O O Ta O O Sr", "substrate_atoms": 84, "positions_from_the_learned_potential_A": [[4.48, 4.5, 7.9], [2.94, 0.35, 7.9], [0.47, 3.71, 7.39], [0.99, 7.86, 7.38], [4.94, 1.06, 8.46], [2.48, 5.21, 8.45], [1.5, 3.87, 8.66], [5.93, 8.02, 8.67], [2.47, 2.54, 8.81], [4.96, 6.69, 8.83], [0.83, 8.18, 10.09], [0.65, 4.03, 10.09], [2.88, 6.81, 10.18], [4.54, 2.66, 10.18], [1.51, 1.82, 11.25], [5.94, 5.96, 11.25], [3.53, 0.47, 11.39], [3.92, 4.62, 11.39], [2.04, 6.1, 12.58], [5.4, 1.95, 12.58], [4.47, 0.58, 12.76], [2.98, 4.73, 12.76], [5.4, 7.51, 12.93], [2.04, 3.36, 12.93], [3.91, 4.85, 14.13], [3.53, 0.71, 14.13], [5.96, 3.54, 14.23], [1.49, 7.69, 14.23], [4.47, 6.81, 15.33], [2.98, 2.66, 15.33], [0.55, 5.5, 15.43], [0.94, 1.35, 15.43], [5.02, 2.84, 16.63], [2.43, 6.99, 16.63], [1.49, 5.62, 16.81], [0.0, 1.47, 16.81], [2.43, 4.25, 16.98], [5.02, 0.11, 16.98], [0.94, 1.6, 18.18], [0.55, 5.74, 18.18], [2.98, 0.29, 18.28], [4.47, 4.43, 18.28], [1.49, 3.55, 19.38], [0.0, 7.7, 19.38], [3.53, 2.24, 19.48], [3.91, 6.39, 19.48], [2.04, 7.88, 20.68], [5.4, 3.73, 20.68], [4.47, 2.36, 20.85], [2.98, 6.51, 20.85], [5.4, 1.0, 21.03], [2.04, 5.14, 21.03], [3.91, 6.63, 22.23], [3.53, 2.49, 22.23], [5.96, 5.32, 22.33], [1.49, 1.18, 22.33], [4.47, 0.3, 23.43], [2.98, 4.44, 23.43], [0.55, 7.28, 23.53], [0.94, 3.13, 23.53], [5.02, 4.62, 24.73], [2.43, 0.48, 24.73], [1.49, 7.4, 24.9], [0.0, 3.26, 24.9], [2.43, 6.03, 25.08], [5.02, 1.89, 25.08], [0.92, 3.37, 26.28], [0.54, 7.53, 26.26], [3.0, 2.15, 26.33], [4.5, 6.2, 26.39], [1.37, 5.34, 27.55], [5.76, 1.16, 27.46], [3.54, 4.16, 27.54], [3.83, 8.03, 27.69], [1.97, 1.45, 28.59], [5.44, 5.34, 29.06], [4.32, 4.12, 29.0], [2.8, 0.06, 28.95], [5.12, 2.68, 29.18], [1.74, 7.1, 29.16], [3.69, 0.29, 30.32], [3.2, 4.34, 30.19], [5.75, 7.35, 30.3], [1.16, 2.88, 30.32], [1.11, 6.94, 56.05], [5.41, 4.87, 56.44], [2.43, 4.82, 56.62], [3.88, 4.92, 55.48], [3.67, 6.87, 55.14], [4.85, 4.78, 53.66], [1.83, 4.74, 53.87], [0.51, 4.88, 52.55], [3.54, 6.98, 52.57], [0.46, 6.81, 52.37], [4.92, 4.72, 51.11], [1.94, 4.73, 51.1], [3.44, 2.65, 49.84], [0.47, 2.78, 49.68], [3.44, 4.83, 49.64], [4.94, 4.73, 48.45], [1.94, 4.76, 48.45], [0.46, 2.67, 47.14], [0.46, 4.89, 46.87], [5.03, 4.8, 45.62], [1.84, 4.76, 45.62], [3.44, 2.73, 45.53], [0.46, 4.75, 43.47], [4.82, 6.82, 43.38], [2.06, 6.86, 43.38], [3.44, 6.73, 42.14], [3.44, 4.8, 41.87], [4.91, 2.73, 40.56], [1.96, 2.69, 40.56], [0.46, 6.95, 39.37], [3.44, 4.79, 39.32], [0.46, 4.73, 39.17], [4.92, 6.79, 37.91], [1.94, 6.8, 37.9], [3.39, 4.73, 36.62], [0.48, 4.93, 36.47], [3.43, 6.95, 36.44], [4.9, 6.78, 35.24], [1.9, 6.89, 35.28], [0.57, 4.78, 33.91], [0.47, 6.99, 33.61], [4.91, 2.82, 32.54], [1.86, 2.67, 32.45], [3.35, 4.86, 32.58], [1.11, 2.8, 56.05], [5.41, 0.73, 56.44], [2.43, 0.68, 56.62], [3.88, 0.77, 55.48], [3.67, 2.73, 55.14], [4.85, 0.63, 53.66], [1.83, 0.6, 53.87], [0.51, 0.74, 52.55], [3.54, 2.83, 52.57], [0.46, 2.66, 52.37], [4.92, 0.57, 51.11], [1.94, 0.58, 51.1], [3.44, 6.8, 49.84], [0.47, 6.93, 49.68], [3.44, 0.68, 49.64], [4.94, 0.58, 48.45], [1.94, 0.61, 48.45], [0.46, 6.81, 47.14], [0.46, 0.74, 46.87], [5.03, 0.65, 45.62], [1.84, 0.62, 45.62], [3.44, 6.88, 45.53], [0.46, 0.61, 43.47], [4.82, 2.68, 43.38], [2.06, 2.72, 43.38], [3.44, 2.59, 42.14], [3.44, 0.65, 41.87], [4.91, 6.88, 40.56], [1.96, 6.84, 40.56], [0.46, 2.8, 39.37], [3.44, 0.64, 39.32], [0.46, 0.59, 39.17], [4.92, 2.65, 37.91], [1.94, 2.66, 37.9], [3.48, 0.58, 36.62], [0.46, 0.78, 36.47], [3.45, 2.81, 36.44], [5.0, 2.74, 35.3], [1.99, 2.61, 35.22], [0.34, 0.63, 33.91], [0.42, 2.85, 33.62], [4.99, 6.82, 32.45], [1.93, 6.96, 32.52], [3.49, 0.71, 32.72]], "relaxed_positions_A": [[4.48, 4.5, 7.9], [2.94, 0.35, 7.9], [0.47, 3.71, 7.39], [0.99, 7.86, 7.38], [4.94, 1.06, 8.46], [2.48, 5.21, 8.45], [1.5, 3.87, 8.66], [5.93, 8.02, 8.67], [2.47, 2.54, 8.81], [4.96, 6.69, 8.83], [0.83, 8.18, 10.09], [0.65, 4.03, 10.09], [2.88, 6.81, 10.18], [4.54, 2.66, 10.18], [1.51, 1.82, 11.25], [5.94, 5.96, 11.25], [3.53, 0.47, 11.39], [3.92, 4.62, 11.39], [2.04, 6.1, 12.58], [5.4, 1.95, 12.58], [4.47, 0.58, 12.76], [2.98, 4.73, 12.76], [5.4, 7.51, 12.93], [2.04, 3.36, 12.93], [3.91, 4.85, 14.13], [3.53, 0.71, 14.13], [5.96, 3.54, 14.23], [1.49, 7.69, 14.23], [4.47, 6.81, 15.33], [2.98, 2.66, 15.33], [0.55, 5.5, 15.43], [0.94, 1.35, 15.43], [5.02, 2.84, 16.63], [2.43, 6.99, 16.63], [1.49, 5.62, 16.81], [0.0, 1.47, 16.81], [2.43, 4.25, 16.98], [5.02, 0.11, 16.98], [0.94, 1.6, 18.18], [0.55, 5.74, 18.18], [2.98, 0.29, 18.28], [4.47, 4.43, 18.28], [1.49, 3.55, 19.38], [0.0, 7.7, 19.38], [3.53, 2.24, 19.48], [3.91, 6.39, 19.48], [2.04, 7.88, 20.68], [5.4, 3.73, 20.68], [4.47, 2.36, 20.85], [2.98, 6.51, 20.85], [5.4, 1.0, 21.03], [2.04, 5.14, 21.03], [3.91, 6.63, 22.23], [3.53, 2.49, 22.23], [5.96, 5.32, 22.33], [1.49, 1.18, 22.33], [4.47, 0.3, 23.43], [2.98, 4.44, 23.43], [0.55, 7.28, 23.53], [0.94, 3.13, 23.53], [5.02, 4.62, 24.73], [2.43, 0.48, 24.73], [1.49, 7.4, 24.9], [0.0, 3.26, 24.9], [2.43, 6.03, 25.08], [5.02, 1.89, 25.08], [0.92, 3.37, 26.28], [0.55, 7.53, 26.26], [3.0, 2.16, 26.33], [4.5, 6.19, 26.37], [1.35, 5.33, 27.54], [5.77, 1.16, 27.47], [3.54, 4.18, 27.51], [3.83, 8.03, 27.65], [1.98, 1.45, 28.56], [5.43, 5.34, 29.07], [4.31, 4.12, 28.99], [2.81, 0.05, 28.92], [5.09, 2.67, 29.15], [1.76, 7.09, 29.12], [3.7, 0.27, 30.29], [3.17, 4.33, 30.16], [5.78, 7.41, 30.26], [1.14, 2.89, 30.27], [1.11, 6.96, 55.99], [5.41, 4.89, 56.38], [2.43, 4.84, 56.56], [3.88, 4.93, 55.42], [3.67, 6.89, 55.09], [4.85, 4.8, 53.6], [1.84, 4.76, 53.81], [0.51, 4.9, 52.5], [3.54, 7.0, 52.52], [0.46, 6.82, 52.31], [4.92, 4.74, 51.05], [1.94, 4.75, 51.04], [3.44, 2.67, 49.78], [0.47, 2.8, 49.62], [3.44, 4.85, 49.58], [4.94, 4.74, 48.39], [1.94, 4.78, 48.4], [0.46, 2.69, 47.08], [0.46, 4.91, 46.81], [5.03, 4.82, 45.56], [1.84, 4.78, 45.57], [3.44, 2.75, 45.48], [0.46, 4.77, 43.41], [4.82, 6.84, 43.33], [2.06, 6.88, 43.33], [3.44, 6.75, 42.09], [3.44, 4.81, 41.81], [4.91, 2.75, 40.5], [1.96, 2.71, 40.5], [0.46, 6.96, 39.31], [3.44, 4.81, 39.27], [0.46, 4.75, 39.11], [4.92, 6.81, 37.85], [1.94, 6.82, 37.85], [3.39, 4.74, 36.57], [0.46, 4.94, 36.42], [3.43, 6.96, 36.39], [4.9, 6.79, 35.18], [1.89, 6.91, 35.23], [0.58, 4.79, 33.86], [0.46, 7.0, 33.57], [4.91, 2.84, 32.49], [1.85, 2.66, 32.4], [3.32, 4.88, 32.56], [1.11, 2.82, 55.99], [5.41, 0.74, 56.38], [2.43, 0.7, 56.56], [3.88, 0.79, 55.42], [3.67, 2.75, 55.09], [4.85, 0.65, 53.6], [1.84, 0.61, 53.81], [0.51, 0.75, 52.5], [3.54, 2.85, 52.52], [0.46, 2.68, 52.31], [4.92, 0.59, 51.05], [1.94, 0.6, 51.04], [3.44, 6.81, 49.78], [0.47, 6.95, 49.62], [3.44, 0.7, 49.58], [4.94, 0.6, 48.39], [1.94, 0.63, 48.4], [0.46, 6.83, 47.08], [0.46, 0.76, 46.81], [5.03, 0.67, 45.56], [1.84, 0.64, 45.57], [3.44, 6.89, 45.48], [0.46, 0.62, 43.41], [4.82, 2.7, 43.33], [2.06, 2.73, 43.33], [3.44, 2.6, 42.09], [3.44, 0.67, 41.81], [4.91, 6.89, 40.5], [1.96, 6.85, 40.5], [0.46, 2.82, 39.31], [3.44, 0.66, 39.27], [0.46, 0.6, 39.11], [4.92, 2.67, 37.85], [1.94, 2.68, 37.85], [3.48, 0.6, 36.57], [0.46, 0.79, 36.42], [3.44, 2.81, 36.39], [5.0, 2.75, 35.24], [1.99, 2.63, 35.17], [0.32, 0.65, 33.86], [0.41, 2.86, 33.58], [4.99, 6.82, 32.4], [1.92, 6.98, 32.47], [3.49, 0.73, 32.69]], "largest_force_eV_per_A": 0.065}, "notes_on_the_results": {"warnings": ["In the slab of Sr₂Ta₂O₇, the elements' potentials have shifted from the bulk's by amounts that differ by 0.41 eV, and their mean places its edges."]}, "run_times": ["structure search with the learned potential PET-MAD and D3 (172 atoms): 450 s on 16 vCPUs (AMD EPYC).", "r²SCAN+rVV10 potentials and edges of a bulk crystal in our DFT code, 2 runs (14 to 22 atoms): 7 s each on 16 vCPUs (AMD EPYC).", "HSE06 band edges of a bulk crystal in our DFT code (14 atoms): 20 s on 16 vCPUs (AMD EPYC).", "HSE06 band edges of a bulk crystal in our DFT code (22 atoms): 16 s on 60 vCPUs (Intel Xeon).", "r²SCAN+rVV10 relaxation of a slab in our DFT code, 3 runs (84 to 172 atoms): 107 to 726 s each on 16 vCPUs (AMD EPYC, Intel Xeon).", "r²SCAN+rVV10 single point of a slab in our DFT code, 3 runs (84 to 172 atoms): 69 to 340 s each on 16 vCPUs (AMD EPYC, Intel Xeon)."]}